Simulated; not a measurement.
{"formula": "Au2HfTe3", "space_group": "C2/m", "property": "orbital make-up of the electronic states", "method": {"name": "r²SCAN+rVV10, with Löwdin's projections of the states", "program": "our DFT code", "known_error": "In our tests on 61 crystals, our DFT code and VASP agreed within 0.05 eV on a centre and 1 point on a share nine times in ten, but another choice of orbitals often changes a share by 10 to 60% of itself, and typically moves a centre by 0.1 eV, or by 0.3 for an early metal's d and 0.7 for a metal's p."}, "notes": ["Our DFT code projects the states on free atoms' orbitals, made orthogonal by Löwdin's method, and our own script averages over energy, so counts and shares are approximate.", "A shell's centre is the mean energy of the middle 80% of its filled states, over all its element's atoms, and its marks are the means around their 10% and 90% points. Its count includes its share of the bonds, so a formally empty shell has one too.", "Energies are from the valence-band top, and states are counted down to −12 eV, or −17 for Hf 5d, Te 5s and Te 5p. A shell may have gaps between its marks, so its centre is a mean and needn't be a level. Weight in a distant band can pull a mark far out, and the centre too.", "The shares of the highest filled and the lowest empty state are means over any states that are degenerate with them. Those within 0.3 eV can differ, since a flatter band nearby can outweigh that state.", "The rest of the states lies in shells that aren't named, such as most elements' outer s, or in no orbital, as between the atoms. Most metals' empty p shells aren't projected on, so their neighbours' counts and shares take in part of that weight.", "These states are calculated without spin–orbit coupling, which would split Au 5d, Hf 5d and Te 5p.", "The remaining notes are on the crystal's structure and ground state.", "Without spin–orbit coupling, a narrow gap in r²SCAN+rVV10 of a compound of Sb, Te, Hg or Tl can be too wide as well as too narrow."], "structure": {"cell": {"a": 20.597, "b": 4.187, "c": 7.5, "beta": 96.11}, "sites": [["Au", "4i", 0.0498, 0, 0.1507], ["Au", "4i", 0.2962, 0, 0.5438], ["Hf", "4i", 0.3537, 0, 0.9352], ["Te", "4i", 0.0938, 0, 0.8218], ["Te", "4i", 0.2457, 0, 0.1924], ["Te", "4i", 0.4248, 0, 0.6236]], "relaxed_in": "r²SCAN+rVV10", "starting_structure": "a guess, made by putting other elements into another crystal's structure, and relaxing or resizing it with learned potentials"}, "values": {"filled_shells": {"Au 5d": {"electrons_per_atom": 9.7, "centre_eV": -4.65, "lower_mark_eV": -5.9, "upper_mark_eV": -2.5}, "Hf 5d": {"electrons_per_atom": 2.9, "centre_eV": -3.15, "lower_mark_eV": null, "upper_mark_eV": -1.0}, "Te 5s": {"electrons_per_atom": 1.8, "centre_eV": -11.69, "lower_mark_eV": -12.6, "upper_mark_eV": -7.0}, "Te 5p": {"electrons_per_atom": 4.4, "centre_eV": -3.3, "lower_mark_eV": -6.1, "upper_mark_eV": -1.0}}, "shares_within_0.3_eV_of_the_valence_band_top_percent": {"Te 5p": 62, "Au 5d": 20, "Hf 5d": 14, "Te 5s": 1, "the rest": 4}, "shares_within_0.3_eV_of_the_conduction_band_bottom_percent": {"Hf 5d": 54, "Te 5p": 19, "Au 5d": 5, "Te 5s": 3, "the rest": 20}, "shares_of_the_highest_filled_state_percent": {"Te 5p": 54, "Au 5d": 23, "Hf 5d": 20, "the rest": 2}, "shares_of_the_lowest_empty_state_percent": {"Hf 5d": 39, "Te 5p": 21, "Au 5d": 6, "Te 5s": 4, "the rest": 31}}, "ground_state": {"method": "r²SCAN+rVV10", "program": "our DFT code", "energy_above_hull_meV_per_atom": 45, "magnetic_order": "none"}, "notes_on_the_results": {"notes": ["Part of Hf 5d lies far down, among the s bands, which pull its lower mark down to −8.6 eV, so that isn't given as a value."]}, "run_times": {"this_property": ["Our DFT code, r²SCAN+rVV10 single point with density of states (12 atoms, 196 k-points, 1,568-point k-mesh for the density of states): 97 s on 16 vCPUs (AMD EPYC)."]}}